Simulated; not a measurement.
{"film": "amorphous In–W oxide (In:W = 14:1)", "defect": "an oxygen vacancy", "series": "Oxygen vacancies in amorphous In–W oxide (In:W = 14:1), from site to site", "method": "Plane-wave PAW DFT in our DFT code, at the one k-point (¼, ¼, ¼) and at the film's own fixed lattice. r²SCAN found the structures, with the middle of a smooth cutoff at 330 eV in the searches and then at 540 eV. HSE06, DD-PBE0 and HISS are single points at those structures, at 510 eV. DD-PBE0 has 1/ε∞ = 0.24 of exact exchange, by the film's calculated ε∞, and HISS is a double range-separated hybrid. An even number of electrons was relaxed without spin, and then tested for a lower magnetic state in r²SCAN, but in the hybrids' single points only at saddles with a narrow gap, and where W has about a fifth or more of r²SCAN's highest filled level. \"HSE06, relaxed\" is no single point, but has each structure converged again in HSE06. At each charge DFT relaxed starting structures about the site, and for a full shell that stayed there a learned potential proposed more. The lowest form at the site was taken, which needn't be the lowest in the cell. Where hops were searched, it then settled, step by step, into any lower minimum that it reaches with its electrons kept, either over less than 0.2 eV or, if that minimum is no hop away, by a way no higher than its lowest hop. Values are for the settled form unless they say otherwise. No search was made for single electrons on one or two W ions, which r²SCAN may not hold. A vacancy lies at that O site of the perfect film which is left over when all O are matched to those by the least movement, so it can move while trapped electrons stay on some of the same metals. An ionised one often settles at another site, and its main level then includes that move. Annealing, which wasn't done, would let an ionised one find lower sites and the glass close up further about it, and so raise its levels. Where no other start held two electrons, some moved metals or an O by 1 to 3 Å to make room for them, and how fast such a form arises is unknown. A hop moves an O or H by over 1.5 Å to another site, or changes what an H is bonded to. It keeps any trapped electrons at every minimum and saddle on its way, and in r²SCAN has a barrier back of at least 0.15 eV. Its barrier is r²SCAN's highest saddle over the start, with no zero-point energy or correction for images. Where it has several, those within 0.1 eV of that one were tested too, and some lower ones, as where its prefactor is large. Its rate adds the waiting time over any of them that lengthens the wait by a quarter or more in some method. An untested one may still be the slowest. A rate is along that one way, and counts no time in any minimum but the start. A hop's end may fall further. A single hop may be undone, so these aren't the activation energies of diffusion. Climbing-image nudged elastic bands (NEBs) ran towards the likeliest neighbouring minima. A saddle was sought at each hump, and any that converged was relaxed down both sides, until saddles, or NEBs with no hump, joined the two ends, or a few rounds had run. The lowest hops found are given, with each sort of end in turn. Rates are from harmonic transition-state theory with quantum modes and no thermal expansion, times Skodje and Truhlar's tunnelling factor for a parabolic barrier. A prefactor is one saddle's rate divided by exp(−barrier/kT), so it includes the zero-point energy, which the barrier leaves out. Every method's rate has r²SCAN's prefactor, in which any other mode within 15 cm⁻¹ of zero counts as 15. The modes are the whole cell's, at the lower cutoff. Structures and charges are r²SCAN's. A metal counts as bonded to O and to H within 2.65 and 2.45 Å for In and 2.55 and 2.25 Å for W. A bond to O is broken or made if it passes that by 0.15 Å on both sides. Coordinates are in Å from the O, the vacant site, the H or the middle of two H.", "film's_making": "The film is modelled by 6 cubic and periodic cells of 156 atoms, with no surface and no hydrogen of their own. They're fully oxidised (In at +3, W at +6), so no cation dopes them, and they have no carriers. A learned potential cooled each from a melt, at 30 K/ps from 1,900 to 700 K, at no pressure. Its cations began mixed at random, and cells so small can't show whether they would separate. 1 more of this film's cells was dropped for beginning to crystallise. r²SCAN relaxed the cells to zero pressure, though a cube keeps a shear stress, mostly of 1 to 2 GPa, and aged them: it put a vacancy (neutral, and +2) or a proton at each O, or a hydride beside each metal atom, relaxed, undid that and relaxed again, and kept forms that were over 0.04 eV lower with no O–O or metal–metal bond. A wider search can still find lower ones. A sputtered or ALD film isn't made so, and its structure may differ.", "known_errors": "A random sample of defects was repeated, across some tens of amorphous oxides of In or Sn with various other cations. At the same structures, 55 r²SCAN barriers differed in VASP by 0.04 eV (root mean square; 5% of their mean). Against the RPA at the same structures, 227 barriers differed by 14% of their mean in r²SCAN, 8% in HSE06, 7% in DD-PBE0 and 18% in HISS (root mean squares). On average r²SCAN's were 7% lower, and HISS's 7% higher. The following tests are of the same methods in amorphous In–Ga–Zn oxides, and not in this film. At 34 sites r²SCAN's search was repeated with twice the effort and another seed. Of their 50 lowest barriers, 37 stayed within 0.05 eV. The rest moved by a median of 24%, and three several-fold, mostly as the defect began in another form. At the full cutoff and with opposite finite differences, 12 hops' r²SCAN prefactors moved by 0.08 of a decade (root mean square; 20%), but the harmonic approximation itself wasn't tested. Converged again in cells eight times as large, in r²SCAN at the lower cutoff, 61 barriers moved by 0.10 eV (root mean square; 12% of their mean), and most where the defect rearranges the film widely. Nine more had saddles whose filled level lay over r²SCAN's conduction edge or within 0.3 eV of it, and at least four of those ionised. Even with their electrons kept at the defect, the nine fell by 25% on average (17% in HSE06 at those structures), and two by over 75%. ", "lab_check": "Nothing that this method gives for defects in this film has been checked against measurements. Against six measured amorphous oxides with Sn or Mg, HSE06's gaps were on average 31% too narrow, and HISS's and DD-PBE0's 12 and 15% off (root mean squares). What follows is of the same method in oxides of In, Ga and Zn alone. We found no measured barrier or rate that is known to be this defect's, so these values are unchecked. Models of films' anneals and transistors' drift that were built on like calculations have missed their tests against measurements.", "cell": {"atoms": "In56 W4 O96", "side_Å": 12.72, "film's_density_g/cm³": 7.04}, "site": "cell 2, site 141 (In3), an O that was chosen at random, apart from its cell's others", "charges": [{"charge": "+2", "start": {"vacant_O_site_in_the_perfect_film": {"its_metals_(and_how_many_O_each_has)": "In at 2.01 Å (5 O), In at 2.06 Å (6 O), In at 2.09 Å (6 O)", "Bader_charge_e": -1.27, "electron's_potential_energy_over_the_mean_at_O_eV": 0.45}}, "search": "11 relaxations at neighbouring places, 17 NEBs and 19 saddles", "hops": [{"hop": "the vacancy moves", "saddles_on_the_way": 2, "at_the_highest": "a rearrangement on the way", "film's_change": {"furthest_move": "O by 2.73 Å", "move_over_0.5_Å": "5 O and 1 In", "bonds_broken": "3 In–O", "bonds_made": "4 In–O"}, "saddle": {"its_unstable_mode_moves_most": "O", "moving_O's_metals": "In at 2.03 Å (5 O), In at 2.15 Å (6 O)", "atoms_within_3.5_Å_of_the_moving_O_xyz": "O 0.00 0.00 0.00; In 0.71 1.56 -1.08; In 1.67 -1.17 0.68; O 2.48 0.95 0.52; O 0.17 -1.15 2.51; In -0.85 0.78 2.58; In -0.40 -2.90 -0.99; O -1.03 1.73 -2.43; O -1.25 -1.64 -2.42; O -2.43 -0.51 2.02; O 1.03 -3.19 0.41; O 1.78 1.02 -2.78; O 2.91 -1.55 -1.03", "imaginary_wavenumber_cm⁻¹": 96}, "end": {"metals_about_the_emptied_site": "In3"}, "end_over_the_start_eV": {"r²SCAN": -0.62, "HSE06": -0.58, "DD-PBE0": -0.58, "HISS": -0.53, "HSE06, relaxed": -0.56}, "barrier_eV": {"r²SCAN": 0.28, "HSE06": 0.31, "DD-PBE0": 0.31, "HISS": 0.43, "HSE06, relaxed": 0.36}, "barrier's_range_across_methods": {"eV": 0.15, "percent_of_their_mean": 43}, "zero-point_change_eV": -0.02, "rates": {"100 °C": {"prefactor_THz": 6.6, "log10_of_the_rate_per_second": {"r²SCAN": 9.0, "HSE06": 8.6, "DD-PBE0": 8.6, "HISS": 7.1, "HSE06, relaxed": 8.0}, "range_in_decades": 2.0}, "250 °C": {"prefactor_THz": 6.2, "log10_of_the_rate_per_second": {"r²SCAN": 10.1, "HSE06": 9.8, "DD-PBE0": 9.8, "HISS": 8.7, "HSE06, relaxed": 9.3}, "range_in_decades": 1.4}, "400 °C": {"prefactor_THz": 6.1, "log10_of_the_rate_per_second": {"r²SCAN": 10.7, "HSE06": 10.4, "DD-PBE0": 10.5, "HISS": 9.6, "HSE06, relaxed": 10.1}, "range_in_decades": 1.1}}}, {"hop": "the vacancy moves", "saddles_on_the_way": 1, "film's_change": {"furthest_move": "O by 2.08 Å", "move_over_0.5_Å": "2 O", "bonds_broken": "1 In–O", "bonds_made": "2 In–O"}, "saddle": {"its_unstable_mode_moves_most": "O", "moving_O's_metals": "In at 1.99 Å (5 O), In at 2.00 Å (5 O)", "atoms_within_3.5_Å_of_the_moving_O_xyz": "O 0.00 0.00 0.00; In -1.64 -0.98 0.56; In 0.15 1.91 -0.56; O 1.89 -0.92 -1.69; O 2.36 1.56 -0.69; O -0.52 -2.93 0.40; In 0.11 -0.34 -2.98; O -1.84 2.49 -0.89; O 0.21 1.79 -2.74; O -1.97 -0.73 2.70; O -3.34 0.37 0.70; In 2.69 0.43 2.14; O -0.38 -2.34 -2.57; O 2.07 -1.51 2.38", "imaginary_wavenumber_cm⁻¹": 138}, "end": {"metals_about_the_emptied_site": "In4"}, "end_over_the_start_eV": {"r²SCAN": -0.02, "HSE06": 0.05, "DD-PBE0": 0.04, "HISS": 0.12, "HSE06, relaxed": 0.07}, "barrier_eV": {"r²SCAN": 0.43, "HSE06": 0.45, "DD-PBE0": 0.45, "HISS": 0.5, "HSE06, relaxed": 0.48}, "barrier's_range_across_methods": {"eV": 0.07, "percent_of_their_mean": 16}, "zero-point_change_eV": -0.01, "rates": {"100 °C": {"prefactor_THz": 5.8, "log10_of_the_rate_per_second": {"r²SCAN": 7.0, "HSE06": 6.7, "DD-PBE0": 6.7, "HISS": 6.0, "HSE06, relaxed": 6.3}, "range_in_decades": 1.0}, "250 °C": {"prefactor_THz": 5.8, "log10_of_the_rate_per_second": {"r²SCAN": 8.6, "HSE06": 8.4, "DD-PBE0": 8.4, "HISS": 7.9, "HSE06, relaxed": 8.2}, "range_in_decades": 0.7}, "400 °C": {"prefactor_THz": 5.8, "log10_of_the_rate_per_second": {"r²SCAN": 9.6, "HSE06": 9.4, "DD-PBE0": 9.4, "HISS": 9.0, "HSE06, relaxed": 9.2}, "range_in_decades": 0.6}}}, {"hop": "the vacancy moves", "saddles_on_the_way": 2, "at_the_highest": "a rearrangement on the way", "film's_change": {"furthest_move": "O by 2.96 Å", "move_over_0.5_Å": "2 O", "bonds_broken": "5 In–O", "bonds_made": "3 In–O"}, "saddle": {"its_unstable_mode_moves_most": "O", "moving_O's_metals": "In at 2.06 Å (5 O), In at 2.22 Å (6 O), In at 2.61 Å (6 O)", "atoms_within_3.5_Å_of_the_moving_O_xyz": "O 0.00 0.00 0.00; In 0.97 -1.47 1.07; In -1.12 1.86 0.46; In 2.27 1.28 0.08; O 0.65 2.66 -0.10; In -2.32 -1.58 0.35; O -0.74 -2.72 0.95; O -1.76 1.43 -2.00; O 2.70 -0.14 1.58; O -3.04 1.04 0.24; O 0.27 -1.05 3.08; O -2.82 -0.89 -1.52; In -1.19 -0.22 -3.18; O -1.19 1.92 2.66", "imaginary_wavenumber_cm⁻¹": 153}, "end": {"metals_about_the_emptied_site": "In4"}, "end_over_the_start_eV": {"r²SCAN": -0.72, "HSE06": -0.87, "DD-PBE0": -0.86, "HISS": -1.04, "HSE06, relaxed": -0.86}, "barrier_eV": {"r²SCAN": 0.45, "HSE06": 0.53, "DD-PBE0": 0.52, "HISS": 0.65, "HSE06, relaxed": 0.53}, "barrier's_range_across_methods": {"eV": 0.2, "percent_of_their_mean": 38}, "zero-point_change_eV": -0.03, "rates": {"100 °C": {"prefactor_THz": 25.0, "log10_of_the_rate_per_second": {"r²SCAN": 7.3, "HSE06": 6.2, "DD-PBE0": 6.3, "HISS": 4.6, "HSE06, relaxed": 6.2}, "range_in_decades": 2.7}, "250 °C": {"prefactor_THz": 23.0, "log10_of_the_rate_per_second": {"r²SCAN": 9.0, "HSE06": 8.3, "DD-PBE0": 8.3, "HISS": 7.1, "HSE06, relaxed": 8.3}, "range_in_decades": 1.9}, "400 °C": {"prefactor_THz": 22.0, "log10_of_the_rate_per_second": {"r²SCAN": 10.0, "HSE06": 9.4, "DD-PBE0": 9.4, "HISS": 8.5, "HSE06, relaxed": 9.4}, "range_in_decades": 1.5}}}]}, {"charge": "0", "start": {"vacant_O_site_in_the_perfect_film": {"its_metals_(and_how_many_O_each_has)": "In at 2.01 Å (5 O), In at 2.06 Å (6 O), In at 2.09 Å (6 O)", "Bader_charge_e": -1.27, "electron's_potential_energy_over_the_mean_at_O_eV": 0.45}, "trapped_electrons": {"of_the_highest_filled_level": "In with 4 O has 22% (and gains 0.64 e), In with 5 O has 12% (and gains 0.38 e)", "closest_of_those_metals": "In–In at 2.93 Å, against 3.41 in the perfect film"}}, "search": "12 relaxations at neighbouring places, 12 NEBs and 10 saddles", "ionising": "It can give electrons to the conduction band. In r²SCAN the lowest such way found has its top 0.37 eV over the start. That is only an upper bound, and has no rate, since the band lies well over its true edge at this k-point. That way is lower than any hop that was found at this charge, so in r²SCAN it would probably ionise first.", "hops": [{"hop": "the vacancy moves", "saddles_on_the_way": 2, "film's_change": {"furthest_move": "O by 3.28 Å", "move_over_0.5_Å": "1 O", "bonds_broken": "2 In–O", "bonds_made": "2 In–O"}, "saddle": {"its_unstable_mode_moves_most": "O", "moving_O's_metals": "In at 2.09 Å (6 O), In at 2.16 Å (3 O), In at 2.42 Å (5 O)", "atoms_within_3.5_Å_of_the_moving_O_xyz": "O 0.00 0.00 0.00; In -1.11 1.17 -1.33; In 0.88 0.19 1.97; In 2.16 0.58 -0.92; O 0.72 0.92 -2.50; O 2.31 -1.48 -0.61; In -1.32 -2.16 -1.30; O -0.92 1.07 2.72; O -3.06 0.61 0.26; O -2.14 -0.41 -2.29; O -1.89 2.85 -0.19; In -2.65 0.11 2.19; O -0.32 -3.42 0.22; O 0.44 -2.44 -2.45; O 1.52 -1.82 2.57", "imaginary_wavenumber_cm⁻¹": 93}, "end": {"trapped_electrons": {"of_the_highest_filled_level": "In with 4 O has 18% (and gains 0.57 e), In with 4 O has 12% (and gains 0.38 e), In with 5 O has 8% (and gains 0.23 e)", "closest_of_those_metals": "In–In at 2.95 Å, against 3.21 in the perfect film"}, "metals_about_the_emptied_site": "In3"}, "end_over_the_start_eV": {"r²SCAN": 0.47, "HSE06": 0.5, "DD-PBE0": 0.5, "HISS": 0.52, "HSE06, relaxed": 0.47}, "barrier_eV": {"r²SCAN": 1.42, "HSE06": 1.46, "DD-PBE0": 1.46, "HISS": 1.66, "HSE06, relaxed": 1.44}, "barrier's_range_across_methods": {"eV": 0.24, "percent_of_their_mean": 16}, "zero-point_change_eV": -0.03, "rates": {"100 °C": {"prefactor_THz": 37.0, "log10_of_the_rate_per_second": {"r²SCAN": -5.6, "HSE06": -6.2, "DD-PBE0": -6.1, "HISS": -8.8, "HSE06, relaxed": -5.9}, "range_in_decades": 3.2}, "250 °C": {"prefactor_THz": 36.0, "log10_of_the_rate_per_second": {"r²SCAN": -0.1, "HSE06": -0.6, "DD-PBE0": -0.5, "HISS": -2.4, "HSE06, relaxed": -0.3}, "range_in_decades": 2.3}, "400 °C": {"prefactor_THz": 35.0, "log10_of_the_rate_per_second": {"r²SCAN": 2.9, "HSE06": 2.6, "DD-PBE0": 2.6, "HISS": 1.1, "HSE06, relaxed": 2.8}, "range_in_decades": 1.8}}}], "notes": ["The search went on past any minimum in which its electrons stayed on the same two metals, or in the same lone pair of a Sn, Sb or Ge, and counted that as its own site."]}], "note_on_the_runs": "A run of rough relaxations has up to four, with the time of all and the steps of the longest.", "run_times": ["rough r²SCAN relaxations of a search, in our DFT code, 6 runs (155 atoms): 351 to 870 s each on 4 vCPUs (AMD EPYC, Intel Xeon).", "rough r²SCAN bands, with their saddles and descents, in our DFT code, 29 runs (155 atoms): 212 to 3,490 s each on 4 vCPUs (AMD EPYC, Intel Xeon).", "r²SCAN saddle search and single point, in our DFT code, 5 runs (155 atoms): 256 to 873 s each on 8 vCPUs (AMD EPYC, Intel Xeon).", "single points in HSE06, DD-PBE0, HISS, with the search for lower states, in our DFT code, 8 runs (155 atoms): 44 to 163 s each on one H100.", "HSE06 saddle search and single point, in our DFT code, 4 runs (155 atoms): 30 to 63 s each on one H100.", "r²SCAN relaxation and single point, in our DFT code, 4 runs (155 atoms): 240 to 614 s each on 8 vCPUs (AMD EPYC, Intel Xeon).", "HSE06 relaxation and single point, in our DFT code, 4 runs (155 atoms): 24 to 28 s each on one H100.", "the whole cell's rough r²SCAN force constants, by finite differences, in our DFT code, 7 runs (155 atoms): 147 to 194 s each on one H100.", "single points in r²SCAN, HSE06, DD-PBE0, HISS, with the search for lower states, in our DFT code, 2 runs (155 atoms): 46 to 50 s each on one H100."]}